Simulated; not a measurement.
{"material": "amorphous Si₁₄Ge₅Te₅₉.₁Se₂₁.₉", "family": "chalcogenide glasses", "design": {"Ge": 5, "As": 0, "Sb": 0, "Si": 14, "Ga": 0, "chalcogens": {"Te": 73, "Se": 27}}, "nominal_atomic_percent": {"Si": 14, "Ge": 5, "Te": 59.13, "Se": 21.87}, "method": "One small cell of this glass, which a learned potential quenched from the melt. r²SCAN-D3 in the DFT code relaxed the atoms without spin, in a cell whose volume the potential had set, and HSE06 was run on the result. A gap lies between a cell's highest filled and lowest empty levels at Γ. The gap without tail states leaves about four orbitals per hundred atoms out of each band. The formation energy is from the elements' crystals, with no correction. The quench is many orders of magnitude faster than any real melt's, and the glass has no hydrogen or pores, so a deposited film may be denser or lighter. This composition may crystallise or unmix when it is really melted. In tests r²SCAN-D3 lowered the potential's resting cells by 20 to 75 meV/atom, so the potential's structures are approximate.", "check_against_measurements": "None of these values has been checked against measurements.", "atoms_in_the_cell": {"Ge": 4, "Se": 17, "Si": 11, "Te": 46}, "shows_crystalline_order": false, "formation_energy_ev_per_atom": -0.043, "r2scan_gap_ev": 0.613, "r2scan_gap_without_tail_states_ev": 1.078, "hse06_gap_ev": 0.932, "hse06_gap_without_tail_states_ev": 1.475, "relaxation": {"converged": true, "steps": 21, "energy_change_ev": -2.394, "largest_force_left_ev_per_angstrom": 0.056}, "structure_from_the_learned_potential": {"cubic_cell_side_angstrom": 14.077, "positions_angstrom": {"Ge": [[8.03, 9.864, 2.946], [1.483, 13.455, 7.08], [6.196, 4.078, 12.018], [11.787, 12.524, 9.205]], "Se": [[8.408, 7.584, 3.551], [11.045, 8.455, 0.989], [10.5, 3.276, 9.084], [7.676, 9.868, 0.604], [7.588, 3.894, 3.498], [5.391, 6.479, 1.704], [3.772, 2.916, 7.681], [3.204, 9.636, 11.137], [7.03, 4.82, 9.899], [6.932, 8.429, 10.751], [10.028, 10.314, 11.863], [10.621, 12.251, 0.638], [5.88, 11.648, 12.206], [12.048, 10.128, 9.129], [3.561, 10.05, 0.821], [3.234, 13.296, 2.877], [1.375, 9.842, 7.677]], "Si": [[13.279, 10.421, 7.247], [9.86, 10.173, 0.05], [11.609, 4.585, 7.592], [6.207, 7.008, 3.78], [3.77, 11.058, 12.846], [6.369, 4.397, 1.634], [10.837, 7.665, 6.649], [10.653, 12.443, 12.451], [5.381, 10.108, 10.581], [2.329, 11.92, 1.323], [5.646, 6.597, 10.25]], "Te": [[13.335, 9.111, 0.043], [13.49, 7.294, 11.986], [5.633, 11.027, 8.249], [10.237, 5.416, 5.654], [10.376, 1.774, 1.8], [12.881, 13.139, 11.489], [11.363, 5.608, 12.404], [2.026, 13.469, 9.61], [12.376, 3.616, 1.408], [6.005, 11.009, 4.062], [10.148, 11.188, 3.689], [12.914, 12.971, 6.75], [0.047, 1.851, 0.164], [2.253, 3.459, 9.665], [13.586, 3.31, 6.654], [4.363, 5.913, 12.31], [2.37, 1.597, 5.83], [0.392, 5.45, 5.169], [9.324, 11.45, 6.359], [4.695, 13.565, 8.858], [9.259, 13.239, 9.166], [0.669, 14.064, 3.44], [4.228, 6.997, 8.196], [11.736, 0.664, 3.925], [5.34, 0.642, 4.963], [1.816, 6.156, 9.251], [6.13, 0.858, 0.207], [5.252, 1.667, 11.789], [8.696, 8.888, 7.227], [1.491, 3.908, 13.106], [9.198, 0.902, 5.586], [14.05, 11.592, 2.132], [6.023, 4.963, 5.236], [8.059, 4.305, 13.83], [4.486, 2.692, 1.511], [2.083, 4.281, 3.264], [6.829, 1.65, 7.042], [12.279, 3.44, 10.95], [2.435, 11.332, 5.868], [12.544, 8.972, 5.289], [1.297, 5.781, 1.093], [2.289, 13.086, 13.153], [7.648, 0.044, 3.424], [12.145, 6.823, 8.641], [4.736, 8.71, 4.878], [9.077, 0.187, 11.725]]}}, "structure_relaxed_by_dft": {"cubic_cell_side_angstrom": 14.077, "positions_angstrom": {"Ge": [[7.989, 9.904, 2.996], [1.579, 13.563, 6.663], [6.037, 4.153, 12.106], [11.796, 12.6, 9.186]], "Se": [[8.284, 7.598, 3.455], [11.134, 8.92, 0.788], [10.261, 3.232, 9.134], [7.665, 10.097, 0.631], [7.872, 3.97, 3.643], [5.176, 5.955, 1.903], [3.533, 2.777, 7.062], [3.3, 9.348, 11.04], [7.083, 4.776, 10.05], [7.058, 8.383, 10.626], [9.825, 10.713, 11.755], [10.448, 12.714, 0.519], [5.82, 11.511, 12.149], [12.435, 10.235, 9.323], [3.524, 9.798, 0.711], [3.091, 12.969, 2.838], [1.736, 10.175, 7.741]], "Si": [[13.597, 10.436, 7.384], [9.772, 10.582, 14.03], [11.506, 4.534, 7.834], [6.138, 6.901, 3.781], [3.728, 10.819, 12.745], [6.447, 4.044, 1.858], [11.189, 7.679, 6.926], [10.41, 12.875, 12.322], [5.446, 9.999, 10.484], [2.254, 11.641, 1.231], [5.709, 6.588, 10.199]], "Te": [[13.316, 9.517, 13.65], [13.803, 6.818, 12.736], [5.496, 10.984, 8.172], [10.384, 5.571, 5.785], [10.568, 2.171, 1.697], [12.684, 13.596, 11.453], [11.226, 5.768, 12.775], [2.015, 13.622, 9.219], [12.784, 4.1, 2.113], [6.053, 11.05, 4.272], [10.268, 10.847, 3.738], [13.034, 12.942, 6.752], [13.309, 2.407, 14.039], [2.443, 3.596, 9.185], [13.276, 3.06, 6.812], [4.296, 6.093, 12.216], [1.954, 1.64, 5.244], [13.816, 5.249, 5.108], [9.506, 11.349, 6.34], [4.774, 13.483, 8.989], [9.166, 13.456, 8.938], [0.383, 13.937, 2.936], [4.573, 7.07, 7.971], [11.735, 0.602, 3.639], [5.546, 0.847, 5.04], [1.996, 6.23, 8.534], [5.991, 0.615, 13.951], [4.885, 1.83, 11.758], [9.031, 8.883, 7.417], [1.824, 3.52, 13.652], [9.427, 0.863, 5.657], [13.959, 11.214, 2.035], [6.267, 4.99, 5.434], [7.936, 4.114, 13.897], [4.784, 2.099, 1.848], [2.344, 5.043, 4.167], [7.124, 1.228, 7.339], [11.768, 3.367, 11.554], [2.365, 11.335, 5.489], [12.901, 8.908, 5.508], [1.355, 5.489, 1.47], [2.136, 12.727, 13.021], [7.742, 13.867, 3.679], [12.296, 6.676, 8.964], [4.468, 8.678, 4.331], [8.645, 0.374, 11.476]]}}, "run_times": ["a learned potential's quench at 0.5 K/ps in LAMMPS, 4 melts to a run, 4 runs (399 to 401 atoms): 4,112 to 4,674 s each on 4 vCPUs (AMD EPYC).", "a learned potential's quench of 6 small cells in LAMMPS (79 atoms): 155 s on 4 vCPUs (AMD EPYC).", "r²SCAN-D3 relaxation, 6 runs (78 to 81 atoms): 165 to 406 s each on 16 vCPUs (AMD EPYC, Intel Xeon).", "r²SCAN-D3 single point, 6 runs (78 to 81 atoms): 8 to 37 s each on 16 vCPUs (AMD EPYC, Intel Xeon).", "HSE06 single point, 6 runs (78 to 81 atoms): 26 to 61 s each on 16 vCPUs (AMD EPYC, Intel Xeon)."]}